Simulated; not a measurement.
{"formula": "Ba2CrH7", "space_group": "C2/c", "property": "magnetic ground state among collinear orders", "method": {"name": "r²SCAN", "program": "dft", "known_error": "On insulators without a U in our tests, it told rightly whether a magnet has a net moment or is an antiferromagnet in 124 of 135, missed measured ordered moments by 0.4 μB on average, and gave an order to 9 of 22 that really have none. Its competing phases and elements may have used any of our builds. Put on one zero, their energies agreed within 0.13 meV per atom in nine of ten, but about one magnetic run in fifty ended in another state."}, "notes": ["The moments are spins alone, and a site's is that within a sphere whose radius is about 0.4 of its atom's shortest bond."], "caution": "Some of these results are doubtful; see the notes after them.", "structure": {"cell": {"a": 14.396, "b": 10.292, "c": 8.572, "beta": 114.04}, "sites": [["Ba", "8f", 0.0945, 0.1663, 0.025], ["Ba", "8f", 0.1435, 0.4279, 0.475], ["Cr", "8f", 0.1738, 0.1466, 0.7002], ["H", "8f", 0.0551, 0.399, 0.1266], ["H", "8f", 0.0825, 0.0476, 0.718], ["H", "8f", 0.1029, 0.151, 0.4809], ["H", "8f", 0.1024, 0.2788, 0.7216], ["H", "8f", 0.2375, 0.0088, 0.6866], ["H", "8f", 0.2368, 0.2548, 0.3259], ["H", "8f", 0.2459, 0.1447, 0.9166]], "relaxed_in": "r²SCAN", "starting_structure": "a guess, made by putting other elements into another crystal's structure, and relaxing or resizing it with learned potentials"}, "values": {"magnetic_order": "antiferromagnetic", "kind_of_order_is_decided_in_this_method": true, "net_moment_μB_per_formula_unit": 0.0, "site_moments_μB": {"Cr": [2.09, -2.09]}, "list_of_orders": [{"order": "the ground state's order (spins opposed in none of the Cr–Cr pairs at 5.15 Å, none at 5.22 Å, none at 5.24 Å and all at 5.41 Å)", "energy_meV_per_magnetic_atom": -1.7}, {"order": "spins opposed in none of the Cr–Cr pairs at 5.15 Å, none at 5.22 Å, all at 5.24 Å and all at 5.41 Å", "energy_meV_per_magnetic_atom": -1.3}, {"order": "spins opposed in all of the Cr–Cr pairs at 5.15 Å, all at 5.22 Å, all at 5.24 Å and all at 5.41 Å", "energy_meV_per_magnetic_atom": -0.5}, {"order": "parallel spins", "energy_meV_per_magnetic_atom": 0}]}, "ground_state": {"method": "r²SCAN", "program": "dft", "energy_above_hull_meV_per_atom": 0}, "notes_on_the_results": {"notes": ["By their coarse meshes of k-points, the list's energies can be several meV off.", "Spins are parallel out to 5.24 Å, and opposed in all of the Cr–Cr pairs at 5.41 Å and in none at 5.52 Å. The spins form alternating (1 0 −2) layers, 2.1 Å apart.", "This is the lowest state found from 11 collinear starts. The list's distances and energies, per Cr, are from rougher runs with fewer k-points, on the structure relaxed from parallel spins. With the full k-points, and relaxed only where that promised a gain, this state lies 1.7 meV per Cr below parallel spins. Relaxing this order promised next to no gain, so its structure is the one to which the parallel start relaxed. The list leaves out further states, from 0.0 up.", "Without a U, the gap in r²SCAN of a compound with moments on an open d shell can be several times too narrow."]}}